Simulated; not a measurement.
{"subject": "Diffusion of Ta along the Σ9 (221)[1-10] symmetric tilt boundary of Rh (fcc)", "series": ["Solutes and the host's own atoms diffusing along the Σ9 (221)[1-10] symmetric tilt boundary of Rh (fcc), in which the moving element changes", "Diffusion of Ta along grain boundaries of Rh (fcc), in which the boundary changes", "Diffusion of Ta along the Σ9 (221)[1-10] symmetric tilt boundary of metals, in which the host changes"], "method": "Plane-wave PAW r²SCAN, at a cutoff of 450 eV, with no spin–orbit coupling, zero-point energy, tunnelling or entropy. The periodic cell has 152 sites and one defect, 9.7 Å from its images. Its size is fixed, as are the atoms at its second boundary, 12.3 Å away. The perfect crystal's cell has 108 sites, and meshes that are about as dense. A learned potential proposed the defect's forms and the hops between them, some of several atoms at once, within about 4.5 Å of the boundary. An optimiser of ours then relaxed on r²SCAN's forces the forms that might be lowest, and the forms and saddles of the lowest routes, aiming at 0.03 eV/Å, on 4 k-points and with a Gaussian smearing of 0.25 eV. Those runs had no spin. It passed by those of the host's hops that the potential, corrected by the case's DFT results, put about 0.3 eV or more under their route's top. Hops in which atoms pass from site to site in a ring round the cell were left out. Each relaxed hop was traced from end to end, in steps that move no atom by more than about 1 Å, so a short one may have no points but its ends and its top. No frequencies were calculated. Each energy is a single point on 28 k-points, with a search for lower electronic states, extrapolated from a smearing of 0.15 eV. There the program solves a few k-points and interpolates to the rest, and the search's trials take a coarser mesh. The other methods are such single points on r²SCAN's deciding structures, on 28 k-points, scaled to their own volume of Rh: PBEsol (360 eV, lengths × 0.9943) and RPBE (360 eV, lengths × 1.0142). Lengths, charges and moments are r²SCAN's. A route is a chain of hops that carries Ta on without end, at least partly along the named direction, and its migration barrier is its highest point over that defect's lowest form. A guest and its vacancy or extra atom travel together, within about half the cell's width, so routes on which they part are left out. Each activation energy counts from the lowest state in its own cell, so where the boundary binds the mover it can have a higher one than the crystal and still carry more. An activation energy adds the cost of forming that defect from the lowest state of Ta in the same cell, with the host's atoms taken from or given to the perfect crystal.", "known_errors": "In random cases without a gap, a second search, twice as hard and on another potential, changed the easiest direction's value by 0.03 eV on average (2% of the mean value), and by over 0.1 eV in 4 of 32, and the other direction's by 0.02 eV on average (1% of the mean value), and by over 0.1 eV in 3 of 32. In tests, mostly of metals' grain boundaries, a new search in a cell of about twice the area changed the easiest direction's value by 0.15 eV on average (8% of the mean value), and by over 0.1 eV in 7 of 12, and the other direction's by 0.13 eV on average (6% of the mean value), and by over 0.1 eV in 3 of 11. One ordered boundary or interface at 0 K isn't a real one, which is more disordered and has many routes.", "lab_check": "This sort missed its lab check, of activation energies in metals. Differences between guests in one metal were off by 0.41 eV, or 148% of their measured size. Differences between metals' self-diffusion were off by 0.50 eV, or 54% of their measured size. Most guests' measurements are of the triple product, which includes segregation, and were compared with the route's top over the guest in the perfect crystal. The median of three of our higher-energy boundaries stood for a polycrystal. Each was taken in its easiest direction, though a real polycrystal needs the harder ones too.", "clean_boundary": {"method": "r²SCAN", "crystal": "fcc", "sigma": 9, "disorientation_deg": 38.94, "energy_J_m2": 1.179, "excess_volume_A": 0.27, "work_of_separation_J_m2": 3.84, "roomiest_hole_radius_A": 2.08, "roomiest_hole_radius_in_the_bulk_A": 1.9, "repeat_in_coincidence_cells": 1, "found_by": "A search of 1,850 trials on interatomic potentials, ranked by the learned PET-MAD, varied the grains' slide, the boundary's number of atoms and its repeat, at the crystal's composition. r²SCAN relaxed the lowest candidates, and this is the lowest of those that ended soundly, or the simplest that ties with it."}, "in_the_perfect_crystal": [{"defect": "Ta on a site", "searched": {"PET-MAD": {"starts": 5, "forms": 1}, "r²SCAN": {"forms": 1}}, "forms": [{"form": "A", "Ta": {"neighbours_A": {"Rh": [2.69, 2.69, 2.69, 2.69, 2.69, 2.69, 2.69, 2.69, 2.69, 2.69, 2.69, 2.69]}, "next_atom_beyond_those_A": 3.8, "Voronoi_volume_A3": 13.7, "from_the_nearest_Rh_site_A": 0.0, "Bader_charge_e": 1.62}, "over_the_lowest_form_eV": {"r²SCAN": 0.0}}], "lowest_form_over_the_lowest_state_of_Ta_here_eV": {"r²SCAN": 0.0, "PBEsol": 0.0, "RPBE": 0.0}}, {"defect": "Ta in place of Rh, with one Rh vacancy", "searched": {"PET-MAD": {"starts": 20, "forms": 7, "paths": 21}, "r²SCAN": {"forms": 5, "paths": 2, "further_tops_looked_at": 3}}, "forms": [{"form": "A", "Ta": {"neighbours_A": {"Rh": [2.67, 2.67, 2.67, 2.67, 2.69, 2.69, 2.7, 2.7, 2.7, 2.71, 2.71, 2.74]}, "next_atom_beyond_those_A": 3.77, "Voronoi_volume_A3": 13.8, "from_the_nearest_Rh_site_A": 0.05, "Bader_charge_e": 1.63}, "emptiest_Rh_site_before_it_was_emptied": {"neighbours_A": {"Rh": [2.69, 2.69, 2.69, 2.69, 2.69, 2.69, 2.69, 2.69, 2.69, 2.69, 2.69, 2.69]}, "next_atom_beyond_those_A": 3.8, "Voronoi_volume_A3": 13.7}, "nearest_atom_to_that_site_now_A": 2.63, "Ta_to_that_A": 5.33, "over_the_lowest_form_eV": {"r²SCAN": 0.0}}, {"form": "B", "Ta": {"neighbours_A": {"Rh": [2.69, 2.69, 2.69, 2.69, 2.69, 2.69, 2.69, 2.69, 2.69, 2.69, 2.69, 2.69]}, "next_atom_beyond_those_A": 3.8, "Voronoi_volume_A3": 13.8, "from_the_nearest_Rh_site_A": 0.0, "Bader_charge_e": 1.63}, "emptiest_Rh_site_before_it_was_emptied": {"neighbours_A": {"Rh": [2.69, 2.69, 2.69, 2.69, 2.69, 2.69, 2.69, 2.69, 2.69, 2.69, 2.69, 2.69]}, "next_atom_beyond_those_A": 3.8, "Voronoi_volume_A3": 13.7}, "nearest_atom_to_that_site_now_A": 2.62, "Ta_to_that_A": 7.11, "over_the_lowest_form_eV": {"r²SCAN": 0.07}}, {"form": "C", "Ta": {"neighbours_A": {"Rh": [2.63, 2.63, 2.63, 2.63, 2.69, 2.69, 2.72, 2.72, 2.72, 2.72, 2.74]}, "next_atom_beyond_those_A": 3.7, "Voronoi_volume_A3": 14.8, "from_the_nearest_Rh_site_A": 0.08, "Bader_charge_e": 1.62}, "emptiest_Rh_site_before_it_was_emptied": {"neighbours_A": {"Rh": [2.69, 2.69, 2.69, 2.69, 2.69, 2.69, 2.69, 2.69, 2.69, 2.69, 2.69, 2.69]}, "next_atom_beyond_those_A": 3.8, "Voronoi_volume_A3": 13.7}, "nearest_atom_to_that_site_now_A": 2.6, "Ta_to_that_A": 2.6, "over_the_lowest_form_eV": {"r²SCAN": 0.15}}, {"form": "D", "Ta": {"neighbours_A": {"Rh": [2.68, 2.68, 2.68, 2.68, 2.69, 2.69, 2.69, 2.69, 2.69, 2.69, 2.71, 2.71]}, "next_atom_beyond_those_A": 3.79, "Voronoi_volume_A3": 13.8, "from_the_nearest_Rh_site_A": 0.0, "Bader_charge_e": 1.62}, "emptiest_Rh_site_before_it_was_emptied": {"neighbours_A": {"Rh": [2.69, 2.69, 2.69, 2.69, 2.69, 2.69, 2.69, 2.69, 2.69, 2.69, 2.69, 2.69]}, "next_atom_beyond_those_A": 3.8, "Voronoi_volume_A3": 13.7}, "nearest_atom_to_that_site_now_A": 2.64, "Ta_to_that_A": 4.65, "over_the_lowest_form_eV": {"r²SCAN": 0.18}}], "lowest_form_over_the_lowest_state_of_Ta_here_eV": {"r²SCAN": 1.7, "PBEsol": 1.94, "RPBE": 1.59}, "main_hops": [{"hop": 1, "between_forms": ["C", "C"], "atoms_that_move_A": [["Ta", 2.52]], "Ta_at_the_top": {"neighbours_A": {"Rh": [2.45, 2.45, 2.45, 2.45, 2.92, 2.92, 2.92, 2.92]}, "next_atom_beyond_those_A": 3.52, "Voronoi_volume_A3": 17.2, "Bader_charge_e": 1.61}, "top_over_its_two_ends_eV": {"r²SCAN": [1.72, 1.72]}, "top_over_the_lowest_form_eV": {"r²SCAN": 1.88}}, {"hop": 2, "between_forms": ["C", "D"], "atoms_that_move_A": [["Rh", 2.62]], "Rh_at_the_top": {"neighbours_A": {"Rh": [2.46, 2.47, 2.47, 2.47, 2.88, 2.89, 2.9, 2.93]}, "next_atom_beyond_those_A": 3.48, "Voronoi_volume_A3": 17.2, "Bader_charge_e": 0.06}, "top_over_its_two_ends_eV": {"r²SCAN": [1.86, 1.83]}, "top_over_the_lowest_form_eV": {"r²SCAN": 2.01}}], "lowest_route_in_any_direction": {"hops_in_a_repeat": 7, "repeat_A": 2.69, "highest_hop": 2, "migration_barrier_eV": {"r²SCAN": 2.01, "PBEsol": 2.12, "RPBE": 1.86}}}, {"defect": "Ta as an interstitial, or on a site beside an interstitial Rh atom", "not_calculated": "The learned potential put this defect's forms, and any routes that it found, over 1 eV above another's."}], "at_the_boundary": [{"defect": "Ta on a site", "searched": {"PET-MAD": {"starts": 23, "forms": 7}, "r²SCAN": {"forms": 3}}, "forms": [{"form": "A", "Ta": {"height_A": 3.53, "neighbours_A": {"Rh": [2.64, 2.67, 2.67, 2.68, 2.68, 2.69, 2.69, 2.69, 2.69, 2.75, 2.75, 2.75]}, "next_atom_beyond_those_A": 3.73, "Voronoi_volume_A3": 13.8, "from_the_nearest_Rh_site_A": 0.08, "Bader_charge_e": 1.64}, "over_the_lowest_form_eV": {"r²SCAN": 0.0}}], "lowest_form_over_the_lowest_state_of_Ta_here_eV": {"r²SCAN": 0.0, "PBEsol": 0.0, "RPBE": 0.0}}, {"defect": "Ta in place of Rh, with one Rh vacancy", "searched": {"PET-MAD": {"starts": 176, "forms": 146, "paths": 175}, "r²SCAN": {"forms": 12, "paths": 9, "further_tops_looked_at": 4}}, "forms": [{"form": "A", "Ta": {"height_A": 0.17, "neighbours_A": {"Rh": [2.73, 2.74, 2.76, 2.77, 2.77, 2.79, 2.79, 2.84, 2.84]}, "next_atom_beyond_those_A": 3.2, "Voronoi_volume_A3": 17.6, "from_the_nearest_Rh_site_A": 0.97, "Bader_charge_e": 1.62}, "emptiest_Rh_site_before_it_was_emptied": {"height_A": 0.55, "neighbours_A": {"Rh": [2.49, 2.6, 2.6, 2.62, 2.64, 2.64, 2.65, 2.65, 2.69, 2.69]}, "next_atom_beyond_those_A": 3.67, "Voronoi_volume_A3": 14.1}, "nearest_atom_to_that_site_now_A": 1.74, "Ta_to_that_A": 1.74, "over_the_lowest_form_eV": {"r²SCAN": 0.0}}, {"form": "B", "Ta": {"height_A": 1.0, "neighbours_A": {"Rh": [2.5, 2.53, 2.58, 2.65, 2.7, 2.72, 2.74, 2.86, 2.89, 3.12]}, "next_atom_beyond_those_A": 3.56, "Voronoi_volume_A3": 16.3, "from_the_nearest_Rh_site_A": 0.15, "Bader_charge_e": 1.61}, "emptiest_Rh_site_before_it_was_emptied": {"height_A": 1.1, "neighbours_A": {"Rh": [2.49, 2.6, 2.6, 2.67, 2.67, 2.69, 2.69, 2.69, 2.76, 2.76]}, "next_atom_beyond_those_A": 3.26, "Voronoi_volume_A3": 14.9}, "nearest_atom_to_that_site_now_A": 2.36, "Ta_to_that_A": 2.65, "over_the_lowest_form_eV": {"r²SCAN": 0.33}}, {"form": "C", "Ta": {"height_A": 0.49, "neighbours_A": {"Rh": [2.51, 2.59, 2.6, 2.62, 2.63, 2.64, 2.65, 2.66, 2.74, 2.76]}, "next_atom_beyond_those_A": 3.58, "Voronoi_volume_A3": 14.2, "from_the_nearest_Rh_site_A": 0.06, "Bader_charge_e": 1.56}, "emptiest_Rh_site_before_it_was_emptied": {"height_A": 0.55, "neighbours_A": {"Rh": [2.49, 2.6, 2.6, 2.62, 2.64, 2.64, 2.65, 2.65, 2.69, 2.69]}, "next_atom_beyond_those_A": 3.67, "Voronoi_volume_A3": 14.1}, "nearest_atom_to_that_site_now_A": 1.7, "Ta_to_that_A": 4.36, "host_atoms_well_off_their_sites": 1, "over_the_lowest_form_eV": {"r²SCAN": 0.55}}, {"form": "D", "Ta": {"height_A": 0.51, "neighbours_A": {"Rh": [2.48, 2.58, 2.62, 2.62, 2.63, 2.64, 2.65, 2.65, 2.71, 2.73]}, "next_atom_beyond_those_A": 3.63, "Voronoi_volume_A3": 14.1, "from_the_nearest_Rh_site_A": 0.05, "Bader_charge_e": 1.54}, "emptiest_Rh_site_before_it_was_emptied": {"height_A": 1.1, "neighbours_A": {"Rh": [2.49, 2.6, 2.6, 2.67, 2.67, 2.69, 2.69, 2.69, 2.76, 2.76]}, "next_atom_beyond_those_A": 3.26, "Voronoi_volume_A3": 14.9}, "nearest_atom_to_that_site_now_A": 2.36, "Ta_to_that_A": 3.63, "over_the_lowest_form_eV": {"r²SCAN": 0.56}}], "lowest_form_over_the_lowest_state_of_Ta_here_eV": {"r²SCAN": 1.4, "PBEsol": 1.32, "RPBE": 1.3}, "main_hops": [{"hop": 1, "between_forms": ["A", "C"], "atoms_that_move_A": [["Rh", 2.29], ["Ta", 1.7], ["Rh", 0.95]], "Ta_at_the_top": {"height_A": 0.19, "neighbours_A": {"Rh": [2.58, 2.59, 2.61, 2.62, 2.63, 2.82, 2.87, 3.1, 3.11, 3.12]}, "next_atom_beyond_those_A": 3.23, "Voronoi_volume_A3": 16.5, "Bader_charge_e": 1.61}, "top_over_its_two_ends_eV": {"r²SCAN": [1.07, 0.52]}, "top_over_the_lowest_form_eV": {"r²SCAN": 1.07}}, {"hop": 2, "between_forms": ["one that isn't listed", "one that isn't listed"], "atoms_that_move_A": [["Rh", 2.66]], "Rh_at_the_top": {"height_A": 1.12, "neighbours_A": {"Rh": [2.47, 2.48, 2.51, 2.53, 2.64, 2.77, 2.85]}, "next_atom_beyond_those_A": 3.38, "Voronoi_volume_A3": 17.2, "Bader_charge_e": 0.05}, "top_over_the_lowest_form_eV": {"r²SCAN": 1.21}}, {"hop": 3, "between_forms": ["B", "B"], "atoms_that_move_A": [["Ta", 2.6]], "Ta_at_the_top": {"height_A": 0.97, "neighbours_A": {"Rh": [2.47, 2.53, 2.54, 2.54, 2.55]}, "next_atom_beyond_those_A": 2.94, "Voronoi_volume_A3": 17.5, "Bader_charge_e": 1.61}, "top_over_its_two_ends_eV": {"r²SCAN": [0.92, 0.92]}, "top_over_the_lowest_form_eV": {"r²SCAN": 1.25}}, {"hop": 4, "between_forms": ["one that isn't listed", "one that isn't listed"], "atoms_that_move_A": [["Rh", 2.39], ["Rh", 0.96]], "Rh_at_the_top": {"height_A": 0.37, "neighbours_A": {"Rh": [2.43, 2.52, 2.63, 2.64, 2.64], "Ta": [2.56]}, "next_atom_beyond_those_A": 2.92, "Voronoi_volume_A3": 16.4, "Bader_charge_e": -0.19}, "top_over_the_lowest_form_eV": {"r²SCAN": 1.29}}, {"hop": 5, "between_forms": ["C", "D"], "atoms_that_move_A": [["Rh", 2.41], ["Rh", 0.95]], "Rh_at_the_top": {"height_A": 0.38, "neighbours_A": {"Rh": [2.42, 2.49, 2.55, 2.63, 2.64, 2.64]}, "next_atom_beyond_those_A": 3.03, "Voronoi_volume_A3": 16.5, "Bader_charge_e": 0.01}, "top_over_its_two_ends_eV": {"r²SCAN": [0.78, 0.78]}, "top_over_the_lowest_form_eV": {"r²SCAN": 1.34}}], "lowest_route_along_[1-10]": {"hops_in_a_repeat": 7, "repeat_A": {"[1-10]": 2.69, "[11-4]": 0.0}, "highest_hop": 3, "migration_barrier_eV": {"r²SCAN": 1.25, "PBEsol": 1.41, "RPBE": 1.16}}, "lowest_route_along_[11-4]": {"hops_in_a_repeat": 24, "repeat_A": {"[1-10]": 2.69, "[11-4]": 8.06}, "highest_hop": 5, "migration_barrier_eV": {"r²SCAN": 1.34, "PBEsol": 1.55, "RPBE": 1.19}}}, {"defect": "Ta as an interstitial, or on a site beside an interstitial Rh atom", "searched": {"PET-MAD": {"starts": 147, "forms": 36, "paths": 538}, "r²SCAN": {"forms": 10, "paths": 11, "further_tops_looked_at": 3}}, "forms": [{"form": "A", "Ta": {"height_A": 3.54, "neighbours_A": {"Rh": [2.65, 2.66, 2.67, 2.68, 2.69, 2.7, 2.7, 2.71, 2.72, 2.76, 2.76, 2.78]}, "next_atom_beyond_those_A": 3.42, "Voronoi_volume_A3": 14.0, "from_the_nearest_Rh_site_A": 0.09, "Bader_charge_e": 1.64}, "Rh_atom_farthest_off_a_site": {"height_A": 0.35, "neighbours_A": {"Rh": [2.36, 2.36, 2.4, 2.44, 2.52, 2.52, 2.56, 2.56]}, "next_atom_beyond_those_A": 3.36, "Voronoi_volume_A3": 12.8, "from_the_nearest_Rh_site_A": 1.99}, "Ta_to_that_A": 5.76, "host_atoms_well_off_their_sites": 1, "over_the_lowest_form_eV": {"r²SCAN": 0.0}}, {"form": "B", "Ta": {"height_A": 1.65, "neighbours_A": {"Rh": [2.6, 2.61, 2.63, 2.64, 2.67, 2.68, 2.7, 2.76, 2.77, 2.84, 2.91, 3.17]}, "next_atom_beyond_those_A": 3.61, "Voronoi_volume_A3": 14.8, "from_the_nearest_Rh_site_A": 0.14, "Bader_charge_e": 1.61}, "Rh_atom_farthest_off_a_site": {"height_A": 0.36, "neighbours_A": {"Rh": [2.35, 2.36, 2.39, 2.44, 2.51, 2.53, 2.55, 2.58]}, "next_atom_beyond_those_A": 3.35, "Voronoi_volume_A3": 12.8, "from_the_nearest_Rh_site_A": 1.98}, "Ta_to_that_A": 4.36, "host_atoms_well_off_their_sites": 1, "over_the_lowest_form_eV": {"r²SCAN": 0.26}}, {"form": "C", "Ta": {"height_A": 1.08, "neighbours_A": {"Rh": [2.41, 2.56, 2.56, 2.65, 2.65, 2.7, 2.7, 2.78, 2.84, 2.84, 3.11]}, "next_atom_beyond_those_A": 3.64, "Voronoi_volume_A3": 14.5, "from_the_nearest_Rh_site_A": 0.17, "Bader_charge_e": 1.61}, "Rh_atom_farthest_off_a_site": {"height_A": 0.39, "neighbours_A": {"Rh": [2.36, 2.36, 2.38, 2.43, 2.52, 2.52, 2.54, 2.54]}, "next_atom_beyond_those_A": 3.34, "Voronoi_volume_A3": 12.7, "from_the_nearest_Rh_site_A": 2.01}, "Ta_to_that_A": 4.03, "host_atoms_well_off_their_sites": 1, "over_the_lowest_form_eV": {"r²SCAN": 0.27}}, {"form": "D", "Ta": {"height_A": 0.33, "neighbours_A": {"Rh": [2.39, 2.39, 2.41, 2.46, 2.53, 2.53, 2.63, 2.63]}, "next_atom_beyond_those_A": 3.33, "Voronoi_volume_A3": 13.2, "from_the_nearest_Rh_site_A": 1.99, "Bader_charge_e": 1.55}, "over_the_lowest_form_eV": {"r²SCAN": 0.64}}], "lowest_form_over_the_lowest_state_of_Ta_here_eV": {"r²SCAN": 1.98, "PBEsol": 2.16, "RPBE": 1.83}, "main_hops": [{"hop": 1, "between_forms": ["C", "D"], "atoms_that_move_A": [["Rh", 2.37], ["Rh", 2.31], ["Ta", 1.95]], "Ta_at_the_top": {"height_A": 0.0, "neighbours_A": {"Rh": [2.42, 2.44, 2.45, 2.51, 2.53, 2.6]}, "next_atom_beyond_those_A": 2.86, "Voronoi_volume_A3": 14.1, "Bader_charge_e": 1.6}, "top_over_its_two_ends_eV": {"r²SCAN": [0.83, 0.45]}, "top_over_the_lowest_form_eV": {"r²SCAN": 1.1}}, {"hop": 2, "between_forms": ["one that isn't listed", "one that isn't listed"], "atoms_that_move_A": [["Rh", 1.8], ["Ta", 1.71], ["Rh", 1.21], ["Rh", 1.2]], "Ta_at_the_top": {"height_A": 1.71, "neighbours_A": {"Rh": [2.44, 2.44, 2.45, 2.47, 2.56, 2.73, 2.73, 2.79, 2.91, 3.0]}, "next_atom_beyond_those_A": 3.27, "Voronoi_volume_A3": 13.8, "Bader_charge_e": 1.56}, "top_over_the_lowest_form_eV": {"r²SCAN": 1.53}}, {"hop": 3, "between_forms": ["D", "B"], "atoms_that_move_A": [["Rh", 2.44], ["Ta", 2.26], ["Rh", 2.14]], "Ta_at_the_top": {"height_A": 1.07, "neighbours_A": {"Rh": [2.42, 2.43, 2.43, 2.47, 2.6, 2.69, 2.71, 2.87, 2.93]}, "next_atom_beyond_those_A": 3.25, "Voronoi_volume_A3": 14.3, "Bader_charge_e": 1.6}, "top_over_its_two_ends_eV": {"r²SCAN": [0.9, 1.28]}, "top_over_the_lowest_form_eV": {"r²SCAN": 1.54}}], "lowest_route_along_[1-10]": {"hops_in_a_repeat": 2, "repeat_A": {"[1-10]": 2.69, "[11-4]": 0.0}, "highest_hop": 1, "migration_barrier_eV": {"r²SCAN": 1.1, "PBEsol": 1.14, "RPBE": 1.0}}, "lowest_route_along_[11-4]": {"hops_in_a_repeat": 16, "repeat_A": {"[1-10]": 0.0, "[11-4]": 8.06}, "highest_hop": 3, "migration_barrier_eV": {"r²SCAN": 1.54, "PBEsol": 1.59, "RPBE": 1.4}}}], "result": {"in the perfect crystal": {"carried_in_r²SCAN_by": "Ta in place of Rh, with one Rh vacancy", "activation_energy_eV": {"r²SCAN": 3.71, "PBEsol": 4.05, "RPBE": 3.45}}, "along [1-10]": {"carried_in_r²SCAN_by": "Ta in place of Rh, with one Rh vacancy", "activation_energy_eV": {"r²SCAN": 2.65, "PBEsol": 2.73, "RPBE": 2.45}}, "along [11-4]": {"carried_in_r²SCAN_by": "Ta in place of Rh, with one Rh vacancy", "activation_energy_eV": {"r²SCAN": 2.74, "PBEsol": 2.87, "RPBE": 2.48}}, "segregation_energy_eV_negative_if_bound": {"r²SCAN": -0.21, "PBEsol": -0.22, "RPBE": -0.19}, "easiest_top_over_the_lowest_state_in_the_perfect_crystal_eV": {"r²SCAN": 2.44, "PBEsol": 2.51, "RPBE": 2.26}, "easiest_direction_less_the_perfect_crystal_eV": {"r²SCAN": -1.06, "PBEsol": -1.32, "RPBE": -1.0}, "agreement": "The methods agree on the sign. In r²SCAN, PBEsol and RPBE the activation energy is lower along the boundary. They span 0.32 eV, or 24% of the largest.", "with_the_segregation_energy_counted": {"about": "That difference plus the segregation energy is the change in the activation energy of the flux of Ta, while it's dilute and in equilibrium with the perfect crystal. A strongly bound one soon fills its sites, and then gains less.", "easiest_direction_less_the_perfect_crystal_eV": {"r²SCAN": -1.27, "PBEsol": -1.54, "RPBE": -1.19}, "agreement": "The methods agree on the sign. In r²SCAN, PBEsol and RPBE that flux has a lower activation energy along the boundary. They span 0.35 eV, or 23% of the largest."}, "log10_rates": {"about": "The common logarithm of (kT/h) exp(−E/kT), per second, with that activation energy as E. The prefactor is assumed, and entropies and correlation are left out, so it may be off by a few powers of ten.", "at_100_C": {"easiest direction": {"r²SCAN": -22.9, "PBEsol": -24.0, "RPBE": -20.2, "spread": 3.8}, "perfect crystal": {"r²SCAN": -37.2, "PBEsol": -41.8, "RPBE": -33.7, "spread": 8.1}}, "at_400_C": {"easiest direction": {"r²SCAN": -6.7, "PBEsol": -7.3, "RPBE": -5.2, "spread": 2.1}, "perfect crystal": {"r²SCAN": -14.6, "PBEsol": -17.2, "RPBE": -12.7, "spread": 4.5}}}}, "structures": {"of": "Ta in place of Rh, with one Rh vacancy, at the boundary, relaxed in r²SCAN", "cell_A": [[5.3749, 8.0623, 0.0], [-5.3749, 8.0623, 0.0], [0.0, 0.0, 24.6096]], "boundary_at_z_A": 12.3, "symbols": "Rh Rh Rh Rh Rh Rh Rh Rh Rh Rh Rh Rh Rh Rh Rh Rh Rh Rh Rh Rh Rh Rh Rh Rh Rh Rh Rh Rh Rh Rh Rh Rh Rh Rh Rh Rh Rh Rh Rh Rh Rh Rh Rh Rh Rh Rh Rh Rh Rh Rh Rh Rh Rh Rh Rh Rh Rh Rh Rh Rh Rh Rh Rh Rh Rh Rh Rh Rh Rh Rh Rh Rh Rh Rh Rh Rh Rh Rh Rh Rh Rh Rh Rh Rh Rh Rh Rh Rh Rh Rh Rh Rh Rh Rh Rh Rh Rh Rh Rh Rh Rh Rh Rh Rh Rh Rh Rh Rh Rh Rh Rh Rh Rh Rh Rh Rh Rh Rh Rh Rh Rh Rh Rh Rh Rh Rh Rh Rh Rh Rh Rh Rh Rh Rh Rh Rh Rh Rh Rh Rh Rh Rh Rh Rh Rh Rh Rh Rh Rh Rh Ta", "lowest_form_A": [[-2.02, 10.11, 0.55], [-0.67, 12.27, 1.1], [-2.02, 14.61, 1.68], [-0.67, 10.58, 22.92], [-2.02, 8.24, 23.51], [-0.67, 14.14, 24.06], [0.67, 2.05, 0.55], [2.02, 4.21, 1.1], [0.67, 6.54, 1.68], [2.02, 2.51, 22.92], [0.67, 0.18, 23.51], [2.02, 6.08, 24.06], [0.67, 10.11, 0.55], [2.02, 12.27, 1.1], [0.67, 14.61, 1.68], [2.02, 10.58, 22.92], [0.67, 8.24, 23.51], [2.02, 14.14, 24.06], [3.36, 10.11, 0.55], [4.7, 12.27, 1.1], [3.36, 14.61, 1.68], [4.7, 10.58, 22.92], [3.36, 8.24, 23.51], [4.7, 14.14, 24.06], [-0.67, 8.73, 2.38], [-2.02, 10.98, 3.03], [-0.67, 13.22, 3.63], [-2.02, 15.44, 4.26], [-0.67, 9.62, 4.92], [-2.02, 11.88, 5.54], [-0.67, 14.1, 6.18], [-2.02, 8.26, 6.8], [-0.67, 10.53, 7.42], [-2.01, 12.76, 8.09], [-0.67, 14.99, 8.8], [-2.02, 9.17, 9.3], [-0.67, 11.43, 9.98], [-1.98, 13.63, 10.74], [-2.03, 10.02, 11.76], [-1.99, 12.02, 13.31], [-0.68, 9.62, 13.97], [-2.0, 15.46, 14.55], [-0.67, 13.24, 15.24], [-2.01, 10.99, 15.88], [-0.67, 8.76, 16.53], [-2.01, 14.58, 17.18], [-0.67, 12.32, 17.78], [-2.02, 10.09, 18.43], [-0.67, 15.93, 19.07], [-2.02, 13.68, 19.69], [-0.67, 11.43, 20.33], [-2.02, 9.21, 20.98], [-0.67, 15.02, 21.59], [-2.02, 12.77, 22.23], [2.02, 0.66, 2.37], [0.67, 2.91, 3.02], [2.02, 5.16, 3.61], [0.67, 7.38, 4.26], [2.01, 1.56, 4.91], [0.67, 3.82, 5.52], [2.02, 6.04, 6.17], [0.66, 0.19, 6.81], [2.01, 2.45, 7.42], [0.67, 4.69, 8.07], [2.02, 6.91, 8.71], [0.65, 1.09, 9.31], [2.01, 3.33, 9.95], [0.68, 5.52, 10.63], [2.04, 7.85, 11.17], [0.63, 1.91, 11.77], [2.01, 6.03, 12.86], [0.67, 3.87, 13.37], [2.02, 1.57, 13.99], [0.67, 7.42, 14.66], [2.04, 5.17, 15.29], [0.68, 2.92, 15.91], [2.01, 0.69, 16.53], [0.68, 6.51, 17.19], [2.02, 4.26, 17.81], [0.67, 2.03, 18.44], [2.02, 7.87, 19.08], [0.67, 5.61, 19.69], [2.01, 3.37, 20.35], [0.67, 1.14, 20.99], [2.01, 6.96, 21.59], [0.67, 4.7, 22.24], [2.01, 8.73, 2.37], [0.67, 10.98, 3.03], [2.01, 13.22, 3.62], [0.67, 15.44, 4.26], [2.02, 9.62, 4.91], [0.68, 11.88, 5.54], [2.01, 14.1, 6.17], [0.68, 8.26, 6.8], [2.02, 10.51, 7.42], [0.67, 12.76, 8.09], [2.0, 14.97, 8.72], [0.68, 9.17, 9.3], [2.01, 11.4, 9.95], [0.63, 13.62, 10.74], [1.99, 15.92, 11.18], [0.68, 10.02, 11.76], [2.02, 14.1, 12.86], [0.64, 12.01, 13.32], [2.01, 9.64, 13.99], [0.66, 15.46, 14.55], [1.99, 13.24, 15.29], [0.66, 10.99, 15.88], [2.02, 8.76, 16.53], [0.66, 14.58, 17.18], [2.01, 12.32, 17.81], [0.67, 10.09, 18.43], [2.01, 15.93, 19.08], [0.67, 13.68, 19.69], [2.02, 11.43, 20.35], [0.67, 9.21, 20.98], [2.01, 15.02, 21.59], [0.67, 12.77, 22.23], [4.7, 8.72, 2.37], [3.36, 10.98, 3.02], [4.7, 13.22, 3.62], [3.36, 15.44, 4.26], [4.7, 9.62, 4.92], [3.36, 11.88, 5.52], [4.7, 14.1, 6.16], [3.36, 8.25, 6.81], [4.7, 10.51, 7.41], [3.36, 12.75, 8.07], [4.7, 14.97, 8.72], [3.38, 9.15, 9.31], [4.7, 11.4, 9.96], [3.34, 13.58, 10.64], [4.7, 15.95, 11.21], [3.39, 9.98, 11.77], [4.7, 14.09, 12.85], [3.36, 11.94, 13.37], [4.7, 9.63, 14.0], [3.36, 15.49, 14.66], [4.7, 13.22, 15.3], [3.35, 10.99, 15.91], [4.7, 8.75, 16.52], [3.36, 14.57, 17.19], [4.7, 12.32, 17.82], [3.36, 10.09, 18.44], [4.7, 15.93, 19.08], [3.36, 13.67, 19.69], [4.7, 11.43, 20.36], [3.36, 9.2, 20.99], [4.7, 15.02, 21.59], [3.36, 12.77, 22.24], [-0.67, 15.66, 12.13]], "top_of_the_easiest_route_A": [[-2.02, 10.11, 0.55], [-0.67, 12.27, 1.1], [-2.02, 14.61, 1.68], [-0.67, 10.58, 22.92], [-2.02, 8.24, 23.51], [-0.67, 14.14, 24.06], [0.67, 2.05, 0.55], [2.02, 4.21, 1.1], [0.67, 6.54, 1.68], [2.02, 2.51, 22.92], [0.67, 0.18, 23.51], [2.02, 6.08, 24.06], [0.67, 10.11, 0.55], [2.02, 12.27, 1.1], [0.67, 14.61, 1.68], [2.02, 10.58, 22.92], [0.67, 8.24, 23.51], [2.02, 14.14, 24.06], [3.36, 10.11, 0.55], [4.7, 12.27, 1.1], [3.36, 14.61, 1.68], [4.7, 10.58, 22.92], [3.36, 8.24, 23.51], [4.7, 14.14, 24.06], [-0.67, 8.72, 2.37], [-2.02, 10.96, 3.02], [-0.68, 13.21, 3.62], [-2.02, 15.43, 4.25], [-0.67, 9.59, 4.91], [-2.02, 11.84, 5.54], [-0.69, 14.08, 6.16], [-2.02, 8.23, 6.8], [-0.67, 10.48, 7.41], [-2.02, 12.72, 8.09], [-0.7, 14.95, 8.85], [-2.01, 9.12, 9.29], [-0.64, 11.33, 9.93], [-2.02, 13.33, 10.72], [-2.02, 10.0, 11.76], [-0.62, 14.26, 12.78], [-2.02, 12.03, 13.28], [-0.67, 9.66, 13.97], [-2.02, 15.54, 14.63], [-0.68, 13.26, 15.26], [-2.02, 11.02, 15.88], [-0.68, 8.79, 16.54], [-2.02, 14.6, 17.18], [-0.68, 12.34, 17.8], [-2.02, 10.12, 18.45], [-0.67, 15.95, 19.08], [-2.02, 13.69, 19.69], [-0.67, 11.45, 20.35], [-2.02, 9.22, 20.99], [-0.67, 15.03, 21.59], [-2.02, 12.77, 22.24], [2.01, 0.66, 2.37], [0.67, 2.9, 3.02], [2.02, 5.15, 3.62], [0.67, 7.37, 4.25], [2.01, 1.53, 4.91], [0.68, 3.8, 5.52], [2.03, 6.02, 6.16], [0.65, 0.16, 6.81], [2.01, 2.42, 7.41], [0.69, 4.69, 8.06], [2.04, 6.89, 8.86], [0.64, 1.05, 9.3], [1.98, 3.26, 9.93], [0.65, 5.49, 10.66], [0.6, 1.86, 11.75], [1.95, 6.2, 12.78], [0.66, 3.87, 13.33], [2.01, 1.6, 13.97], [0.66, 7.46, 14.67], [2.03, 5.2, 15.26], [0.68, 2.95, 15.9], [2.02, 0.73, 16.54], [0.67, 6.54, 17.19], [2.02, 4.28, 17.8], [0.67, 2.05, 18.45], [2.02, 7.89, 19.08], [0.67, 5.63, 19.69], [2.01, 3.39, 20.35], [0.67, 1.15, 20.99], [2.01, 6.96, 21.59], [0.67, 4.71, 22.24], [2.02, 8.72, 2.36], [0.67, 10.96, 3.02], [2.01, 13.21, 3.61], [0.67, 15.43, 4.25], [2.02, 9.6, 4.9], [0.67, 11.86, 5.52], [2.01, 14.08, 6.16], [0.69, 8.22, 6.81], [2.0, 10.51, 7.38], [0.66, 12.75, 8.06], [2.0, 14.95, 8.71], [0.7, 9.12, 9.3], [1.99, 11.39, 9.91], [0.69, 13.55, 10.66], [2.01, 15.92, 11.18], [0.74, 9.92, 11.75], [2.02, 14.12, 12.86], [0.68, 11.94, 13.33], [2.02, 9.65, 14.0], [0.68, 15.53, 14.66], [1.99, 13.25, 15.31], [0.66, 11.01, 15.9], [2.01, 8.78, 16.55], [0.67, 14.6, 17.19], [2.01, 12.34, 17.82], [0.67, 10.11, 18.45], [2.02, 15.95, 19.08], [0.67, 13.69, 19.7], [2.01, 11.44, 20.36], [0.67, 9.22, 20.99], [2.02, 15.03, 21.59], [0.67, 12.77, 22.24], [4.7, 8.72, 2.36], [3.36, 10.97, 3.01], [4.7, 13.21, 3.61], [3.36, 15.43, 4.25], [4.7, 9.6, 4.91], [3.36, 11.87, 5.51], [4.71, 14.08, 6.16], [3.36, 8.23, 6.82], [4.71, 10.5, 7.38], [3.36, 12.74, 8.05], [4.72, 14.95, 8.71], [3.36, 9.2, 9.27], [4.73, 11.39, 9.91], [3.36, 13.55, 10.64], [4.72, 15.92, 11.18], [3.36, 10.18, 11.75], [4.7, 14.12, 12.86], [3.36, 11.99, 13.46], [4.7, 9.65, 14.0], [3.36, 15.52, 14.66], [4.72, 13.25, 15.31], [3.36, 11.01, 15.93], [4.71, 8.78, 16.55], [3.36, 14.59, 17.19], [4.7, 12.34, 17.82], [3.36, 10.11, 18.46], [4.7, 15.95, 19.08], [3.36, 13.69, 19.7], [4.7, 11.44, 20.36], [3.36, 9.22, 21.0], [4.7, 15.03, 21.59], [3.36, 12.77, 22.24], [-2.01, 15.81, 11.34]]}, "run_times": ["search for forms and paths on the learned potential PET-MAD, 21 runs (107 to 153 atoms): 2 to 3,156 s each on 8 vCPUs (AMD EPYC, Intel Xeon).", "search for forms and paths on the learned potential PET-MAD, 2 runs (151 to 153 atoms): 947 to 2,738 s each on 16 vCPUs (AMD EPYC).", "force constants on the learned potential PET-MAD, from which DFT's optimiser starts, 17 runs (151 to 153 atoms): 44 to 289 s each on 8 vCPUs (AMD EPYC, Intel Xeon).", "r²SCAN relaxations of forms, paths and saddles in the DFT code, 19 runs (151 to 153 atoms): 15 to 99 s each on one H100.", "r²SCAN single point, with a search for lower electronic states, in the DFT code, 24 runs (107 to 153 atoms): 33 to 65 s each on one H100.", "PBEsol stresses of the perfect crystal, for its lattice, in the DFT code (1 atoms): 6 s on 16 vCPUs (AMD EPYC).", "PBEsol single point, with a search for lower electronic states, in the DFT code, 9 runs (151 to 153 atoms): 24 to 27 s each on one H100.", "RPBE stresses of the perfect crystal, for its lattice, in the DFT code (1 atoms): 5 s on 16 vCPUs (AMD EPYC).", "RPBE single point, with a search for lower electronic states, in the DFT code, 9 runs (151 to 153 atoms): 26 to 42 s each on one H100.", "r²SCAN single point, with a search for lower electronic states, in the DFT code, 2 runs (108 to 152 atoms): 39 to 58 s each on one H200.", "PBEsol single point, with a search for lower electronic states, in the DFT code (152 atoms): 22 s on one H200.", "RPBE single point, with a search for lower electronic states, in the DFT code (152 atoms): 24 s on one H200.", "r²SCAN relaxations of forms, paths and saddles in the DFT code, 8 runs (107 to 108 atoms): 324 to 1,545 s each on 8 vCPUs (AMD EPYC 9755, Intel Xeon, Intel Xeon Platinum 8259CL).", "PBEsol single point, with a search for lower electronic states, in the DFT code, 4 runs (107 to 108 atoms): 139 to 606 s each on 8 vCPUs (AMD EPYC, AMD EPYC 9755).", "RPBE single point, with a search for lower electronic states, in the DFT code, 4 runs (107 to 108 atoms): 259 to 507 s each on 8 vCPUs (AMD EPYC, AMD EPYC 9755)."]}